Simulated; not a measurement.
{"material": "Pm-3n V₃Sb(100) on Pbca HfO₂(001)", "family": "metals on semiconductors and insulators", "design": {"substrate": "HfO2 Pbca", "film": "V3Sb", "fit": 1}, "method": "One abrupt interface between two stoichiometric slabs in vacuum, at 0 K, with the film strained to the substrate. Indices are on the axes of each space group's standard setting. Each crystal was relaxed beforehand in r²SCAN+rVV10 in VASP. The learned potential PET-MAD ranked its faces and endings, and with D3 chose the arrangement, and but for magnetic metals and some other magnets set the film's thinning and inner displacements and each slab's far face, which DFT holds as they are. r²SCAN+rVV10 in our DFT code (PAW, 480 eV, dipole correction) relaxed up to 6 Å on each side of the interface, and the same atoms of each slab alone, for up to three pairs of endings. The values are those of the pair with the highest work of separation less the cost of its two cuts, which is the potential's less what the bare slabs gain in DFT. Band edges are those of the unstrained bulk crystals in HSE06, plus any spin–orbit shift from r²SCAN in VASP, lined up by the atoms' potentials in each slab's middle, and followed to the interface along any field there.", "check_against_measurements": {"summary": "The barriers were compared with published measurements on 249 pairs, whatever face was measured and with a pair's two barriers related by its measured gap, and were 0.45 eV off for electrons and 0.53 for holes (root mean square), with the largest misses on wide gaps. Their differences between two substrates under one metal beat predicting none, though for electrons only narrowly without the gaps of over 5 eV, but those between two metals on one substrate didn't: they were 0.44 eV off against 0.38, though 70% of those measured at 0.2 eV or more had the right sign. The works were compared with those of 62 pairs, mostly from liquid drops on ceramics or glass and then raised by 28% (the median by which the solid metals' calculated surface energies exceed their liquids' measured surface tensions), and were 0.76 J/m² too high on average, most of all on nitrides, SiC and diamond, and their differences were worse than predicting none (1.04 against 0.54 J/m²). The dipole is unchecked. Where two metals' barriers were calculated to differ by 0.65 eV or more, the measured difference was typically a third of that, so a ranking of metals is the calculation's, and may not hold in real contacts. The 25 electron barriers that were calculated at 0.6 eV or less, with 1.5 eV or more for holes, were 0.5 eV too low on average. About a fifth of the library was added after this comparison: most of its magnets, ordered alloys and semimetals, every crystal of over 24 atoms, and those with Pr, Nd or a noble gas. Eleven electron barriers with those metals, seven of them Cr's, were then 0.77 eV off, or 0.43 without Cr on BN, which was 2.2 eV too low. Three more were stopped unfinished.", "properties": {"electron barrier": {"bar": "missed, with an error in a change of substrate of 0.63 eV, against a bar of 0.40 and 1.31 for predicting no change", "least_change_taken_as_resolved": "0.65 eV"}, "hole barrier": {"bar": "missed, with an error in a change of substrate of 0.80 eV, against a bar of 0.40 and 1.71 for predicting no change", "least_change_taken_as_resolved": "0.8 eV"}}, "failed": {"a barrier's change between two metals on one substrate": "an error of 0.44 eV, against a bar of 0.40 and 0.38 for predicting no change", "work of separation": "an error in a change of 1.04 J/m², against a bar of 0.45 and 0.54 for predicting no change"}}, "known_limit": "Against measurements of liquid metals on crystals with a gap, this method's works of separation did worse than predicting no change. They are those of ideal, clean faces, and can be many times the measured ones, above all on diamond, SiC and nitrides.", "warnings": ["Nothing tests how far the two crystals would react in time, or whether this interface could be grown. Other faces, endings or oxygen contents can give very different values."], "caution": "Some of these results are doubtful; see the notes after them.", "substrate": {"formula": "HfO2", "space_group": "Pbca", "lattice_lengths_A": [5.037, 9.968, 5.214], "face": "(001)", "cells_in_the_ending": 1, "outer_planes_before_relaxing": "O₂, O₂ at 0.6 Å, Hf₂ at 1.1 Å, Hf₂ at 1.4 Å (the cut goes through a plane of O₄, and leaves it partly filled, with O₂)", "on_the_relaxed_bare_face": "each element's outermost atom lies at a depth of 0.0 Å for O and 1.0 Å for Hf", "hse06_gap_eV": 6.01, "r2scan_rvv10_gap_without_spin_orbit_coupling_eV": 4.88, "spin_orbit_coupling_included": true, "bare_ionisation_energy_eV": 9.21, "bare_electron_affinity_eV": 3.2}, "film": {"formula": "V3Sb", "space_group": "Pm-3n", "lattice_lengths_A": [4.899, 4.899, 4.899], "face": "(100)", "cells_in_the_ending": 1, "outer_planes_before_relaxing": "V, V₂Sb at 1.2 Å, V at 2.4 Å", "on_the_relaxed_bare_face": "each element's outermost atom lies at a depth of 0.0 Å for V and 0.9 Å for Sb", "note": "The lattice lengths are the unstrained crystal's, and the bare levels the strained film's.", "bare_work_function_eV": 3.54}, "fit": "2 cells of V₃Sb(100) on 1 of HfO₂(001), with [010] along [100], in 50.2 Å² and 124 atoms; the film is strained by +2.8% and +1.7% in the plane and −1.0% along its normal", "values": {"electron_barrier_eV": 1.72, "hole_barrier_eV": 4.29, "work_of_separation_J_per_m2": 2.63, "shortest_distance_across_A": 1.93, "interface_dipole_eV": -1.38}, "standard_errors": {}, "definitions": {"electron_barrier_eV": "The substrate's conduction edge less the Fermi level.", "hole_barrier_eV": "The Fermi level less the substrate's valence edge.", "work_of_separation_J_per_m2": "The energy to part the interface into two relaxed slabs, with the film still strained.", "shortest_distance_across_A": "The shortest distance between an atom of the substrate and one of the film.", "interface_dipole_eV": "How far joining raises the film's levels against the substrate's, from where a common vacuum level puts them."}, "search": ["the learned potential PET-MAD, with D3's dispersion, relaxed 32 placings of 2 pairs of endings, and has a work of separation of 2.69 J/m² for this one", "HfO₂ ends, before relaxing and in one cell of its face, in O₂, O₂ at 0.6 Å, Hf₂ at 1.1 Å, Hf₂ at 1.4 Å (the cut goes through a plane of O₄, and leaves it partly filled, with O₂)", "V₃Sb ends, before relaxing and in one cell of its face, in V, V₂Sb at 1.2 Å, V at 2.4 Å"], "other_endings": ["in the same DFT with V₃Sb ending in V₂Sb, V at 1.2 Å, V₂Sb at 2.4 Å, which ranks 0.80 J/m² behind: electron barrier 1.34 eV, hole barrier 4.67 eV, dipole −0.50 eV and work of separation 1.81 J/m², with a bare work function of 4.04 eV for V₃Sb and V–O nearest across (its joined cell's furthest atom, of O, moved 0.66 Å)"], "bonding": "shortest distance across 1.93 Å (V–O, the film's atom first); contacts within 1.17 times their covalent radii and 0.7 Å of both atoms' shortest: V–O 12.0 per nm² at 1.93–2.05 Å, Sb–Hf 4.0 per nm² at 3.16 Å, V–Hf 8.0 per nm² at 3.67–3.76 Å", "structure": {"cell_A": [[5.037, 0.0, 0.0], [0.0, 9.968, 0.0], [0.0, 0.0, 43.2]], "symbols": "O O O O Hf Hf Hf Hf O O O O O O O O Hf Hf Hf Hf O O O O O O O O Hf Hf Hf Hf O O O O O O O O Hf Hf Hf Hf O O O O O O O O Hf Hf Hf Hf O O O O O O O O Hf Hf Hf Hf O O O O O O O O Hf Hf Hf Hf O O O O V V Sb V V V Sb V V V Sb V V V Sb V V V Sb V V V Sb V V V Sb V V V Sb V V V Sb V V V Sb V", "substrate_atoms": 84, "positions_from_the_learned_potential_A": [[2.62, 4.96, 6.69], [4.93, 9.94, 6.7], [2.21, 7.79, 6.96], [0.31, 2.81, 6.96], [3.79, 3.78, 7.72], [3.77, 8.76, 7.72], [1.55, 6.2, 7.89], [0.97, 1.21, 7.9], [2.9, 2.09, 8.3], [4.66, 7.07, 8.3], [2.6, 4.78, 9.2], [4.96, 9.77, 9.2], [0.09, 4.8, 9.02], [2.43, 9.78, 9.02], [0.43, 2.19, 9.66], [2.1, 7.17, 9.66], [3.87, 6.12, 10.17], [3.69, 1.14, 10.17], [1.3, 3.84, 10.55], [1.22, 8.82, 10.55], [4.45, 7.86, 11.05], [3.11, 2.87, 11.05], [0.05, 5.19, 11.6], [2.47, 0.21, 11.6], [2.57, 5.25, 11.77], [4.99, 0.27, 11.77], [1.86, 7.89, 12.35], [0.66, 2.9, 12.35], [3.81, 3.84, 12.81], [3.75, 8.82, 12.81], [1.23, 6.13, 13.18], [1.29, 1.15, 13.18], [3.18, 2.08, 13.64], [4.37, 7.07, 13.64], [2.51, 4.75, 14.24], [0.01, 9.73, 14.24], [5.02, 4.75, 14.36], [2.53, 9.73, 14.36], [0.66, 2.08, 14.96], [1.86, 7.07, 14.96], [3.75, 6.13, 15.42], [3.81, 1.15, 15.42], [1.29, 3.84, 15.78], [1.23, 8.82, 15.78], [4.37, 7.89, 16.25], [3.18, 2.9, 16.25], [0.01, 5.22, 16.84], [2.51, 0.23, 16.84], [2.53, 5.22, 16.97], [5.02, 0.23, 16.97], [1.86, 7.89, 17.56], [0.66, 2.9, 17.56], [3.81, 3.84, 18.03], [3.75, 8.82, 18.03], [1.23, 6.13, 18.39], [1.29, 1.15, 18.39], [3.18, 2.08, 18.85], [4.37, 7.07, 18.85], [2.5, 4.75, 19.48], [0.02, 9.74, 19.48], [5.03, 4.76, 19.6], [2.53, 9.74, 19.6], [0.65, 2.09, 20.22], [1.87, 7.08, 20.22], [3.76, 6.14, 20.63], [3.8, 1.16, 20.63], [1.29, 3.84, 20.99], [1.23, 8.83, 20.99], [4.39, 7.89, 21.48], [3.16, 2.9, 21.48], [0.02, 5.18, 22.11], [2.5, 0.2, 22.11], [2.53, 5.23, 22.15], [5.02, 0.24, 22.15], [1.88, 7.91, 22.93], [0.63, 2.93, 22.93], [3.77, 3.84, 23.27], [3.79, 8.82, 23.26], [1.25, 6.12, 23.56], [1.27, 1.14, 23.57], [3.08, 2.08, 23.94], [4.47, 7.06, 23.94], [2.61, 4.96, 24.63], [4.94, 9.94, 24.63], [0.04, 9.45, 36.1], [2.47, 9.46, 36.1], [1.26, 6.96, 36.51], [3.78, 6.96, 35.19], [1.26, 8.22, 33.96], [1.26, 5.7, 33.96], [3.78, 9.45, 33.82], [3.78, 6.96, 32.7], [0.02, 9.45, 31.48], [2.5, 9.45, 31.48], [1.26, 6.96, 31.48], [3.78, 6.97, 30.29], [1.27, 8.24, 29.09], [1.24, 5.72, 29.04], [3.8, 9.47, 29.1], [3.83, 6.98, 27.85], [4.96, 9.47, 26.61], [2.54, 9.58, 26.75], [1.33, 7.07, 26.62], [3.83, 6.31, 25.56], [0.04, 4.47, 36.1], [2.47, 4.47, 36.1], [1.26, 1.98, 36.51], [3.78, 1.98, 35.19], [1.26, 3.23, 33.96], [1.26, 0.72, 33.96], [3.78, 4.47, 33.82], [3.78, 1.98, 32.7], [0.02, 4.47, 31.48], [2.5, 4.47, 31.48], [1.26, 1.98, 31.48], [3.77, 1.99, 30.29], [1.24, 3.26, 29.09], [1.27, 0.73, 29.04], [3.75, 4.48, 29.1], [3.72, 1.99, 27.85], [5.02, 4.6, 26.75], [2.59, 4.49, 26.61], [1.19, 2.09, 26.62], [3.73, 1.32, 25.55]], "relaxed_positions_A": [[2.62, 4.96, 6.69], [4.93, 9.94, 6.7], [2.21, 7.79, 6.96], [0.31, 2.81, 6.96], [3.79, 3.78, 7.72], [3.77, 8.76, 7.72], [1.55, 6.2, 7.89], [0.97, 1.21, 7.9], [2.9, 2.09, 8.3], [4.66, 7.07, 8.3], [2.6, 4.78, 9.2], [4.96, 9.77, 9.2], [0.09, 4.8, 9.02], [2.43, 9.78, 9.02], [0.43, 2.19, 9.66], [2.1, 7.17, 9.66], [3.87, 6.12, 10.17], [3.69, 1.14, 10.17], [1.3, 3.84, 10.55], [1.22, 8.82, 10.55], [4.45, 7.86, 11.05], [3.11, 2.87, 11.05], [0.05, 5.19, 11.6], [2.47, 0.21, 11.6], [2.57, 5.25, 11.77], [4.99, 0.27, 11.77], [1.86, 7.89, 12.35], [0.66, 2.9, 12.35], [3.81, 3.84, 12.81], [3.75, 8.82, 12.81], [1.23, 6.13, 13.18], [1.29, 1.15, 13.18], [3.18, 2.08, 13.64], [4.37, 7.07, 13.64], [2.51, 4.75, 14.24], [0.01, 9.73, 14.24], [5.02, 4.75, 14.36], [2.53, 9.73, 14.36], [0.66, 2.08, 14.96], [1.86, 7.07, 14.96], [3.75, 6.13, 15.42], [3.81, 1.15, 15.42], [1.29, 3.84, 15.78], [1.23, 8.82, 15.78], [4.37, 7.89, 16.25], [3.18, 2.9, 16.25], [0.01, 5.22, 16.84], [2.51, 0.23, 16.84], [2.53, 5.22, 16.97], [5.02, 0.23, 16.97], [1.86, 7.89, 17.56], [0.66, 2.9, 17.56], [3.81, 3.84, 18.03], [3.75, 8.82, 18.03], [1.23, 6.13, 18.39], [1.29, 1.15, 18.39], [3.18, 2.08, 18.85], [4.37, 7.07, 18.85], [2.5, 4.75, 19.45], [0.02, 9.74, 19.45], [5.03, 4.75, 19.59], [2.53, 9.73, 19.58], [0.67, 2.08, 20.19], [1.85, 7.07, 20.19], [3.76, 6.14, 20.64], [3.8, 1.16, 20.64], [1.3, 3.83, 21.01], [1.22, 8.81, 21.01], [4.37, 7.91, 21.43], [3.19, 2.93, 21.43], [0.03, 5.21, 22.08], [2.49, 0.23, 22.08], [2.54, 5.23, 22.16], [5.01, 0.25, 22.16], [1.87, 7.91, 22.88], [0.65, 2.93, 22.88], [3.79, 3.86, 23.29], [3.77, 8.85, 23.29], [1.22, 6.12, 23.56], [1.3, 1.14, 23.56], [3.08, 2.11, 23.89], [4.48, 7.1, 23.89], [2.54, 4.88, 24.64], [5.01, 9.87, 24.64], [0.04, 9.37, 36.09], [2.47, 9.38, 36.09], [1.25, 6.88, 36.5], [3.77, 6.89, 35.18], [1.26, 8.14, 33.95], [1.26, 5.62, 33.95], [3.77, 9.37, 33.82], [3.78, 6.88, 32.69], [0.02, 9.38, 31.48], [2.5, 9.38, 31.48], [1.26, 6.88, 31.48], [3.78, 6.86, 30.27], [1.27, 8.13, 29.06], [1.25, 5.62, 29.03], [3.79, 9.37, 29.09], [3.8, 6.87, 27.81], [4.91, 9.37, 26.62], [2.55, 9.45, 26.7], [1.31, 6.95, 26.6], [3.84, 6.2, 25.47], [0.04, 4.39, 36.09], [2.47, 4.39, 36.09], [1.25, 1.9, 36.5], [3.77, 1.9, 35.18], [1.26, 3.16, 33.95], [1.26, 0.64, 33.95], [3.77, 4.39, 33.82], [3.78, 1.9, 32.69], [0.02, 4.39, 31.48], [2.5, 4.39, 31.48], [1.26, 1.9, 31.48], [3.78, 1.88, 30.27], [1.25, 3.15, 29.06], [1.27, 0.63, 29.03], [3.76, 4.39, 29.09], [3.75, 1.88, 27.81], [5.0, 4.46, 26.7], [2.65, 4.38, 26.62], [1.21, 1.97, 26.6], [3.71, 1.22, 25.47]], "largest_force_eV_per_A": 0.019}, "notes_on_the_results": {"warnings": ["HfO₂'s bare levels, and so the dipole, are those of its partly filled plane, and may be far from a real surface's. So may the line-up, where the crystals hardly bond."]}, "run_times": ["structure search with the learned potential PET-MAD and D3 (124 atoms): 255 s on 16 vCPUs (AMD EPYC).", "r²SCAN+rVV10 potentials and edges of a bulk crystal in our DFT code (24 atoms): 12 s on 16 vCPUs (Intel Xeon).", "HSE06 band edges of a bulk crystal in our DFT code (24 atoms): 25 s on 60 vCPUs (AMD EPYC).", "r²SCAN+rVV10 relaxation of a slab in our DFT code, 5 runs (40 to 124 atoms): 72 to 801 s each on 16 vCPUs (AMD EPYC).", "r²SCAN+rVV10 single point of a slab in our DFT code, 5 runs (40 to 124 atoms): 39 to 421 s each on 16 vCPUs (AMD EPYC, Intel Xeon)."]}